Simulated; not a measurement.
{"series": "Diffusion of Cr along grain boundaries of Ni (fcc)", "what_changes": "the boundary", "about": "These values are gathered from the members' own records, and the series may have further members that aren't given here. A pair of members is compared in the methods that have both. The methods disagree on it if two put it in opposite orders, each by more than any stated margin, and it's otherwise too close to tell if one is within that margin. Signs are counted likewise. A percentage is null where the mean size is within the margin. Agreement between methods doesn't show that they're right.", "quantities": [{"quantity": "activation energy in the easiest direction, in eV", "methods_and_checks": ["Each activation energy counts from the lowest state in its own cell, so a boundary that binds the mover can have a higher one than the crystal and still carry more. H, B, C, N and O were made to travel only as interstitials. This sort missed its lab check, of activation energies in metals. Differences between guests in one metal were off by 0.41 eV, or 148% of their measured size. Differences between metals' self-diffusion were off by 0.50 eV, or 54% of their measured size. Most guests' measurements are of the triple product, which includes segregation, and were compared with the route's top over the guest in the perfect crystal. The median of three of our higher-energy boundaries stood for a polycrystal. Each was taken in its easiest direction, though a real polycrystal needs the harder ones too."], "members": [{"member": "Σ11 (113)[1-10] symmetric tilt boundary"}, {"member": "Σ9 (221)[1-10] symmetric tilt boundary"}, {"member": "Σ5 (310)[001] symmetric tilt boundary"}, {"member": "Σ5 (210)[001] symmetric tilt boundary"}]}, {"quantity": "segregation energy of the lowest state, in eV (negative where it's bound)", "methods_and_checks": ["Each activation energy counts from the lowest state in its own cell, so a boundary that binds the mover can have a higher one than the crystal and still carry more. H, B, C, N and O were made to travel only as interstitials. This sort missed its lab check, of activation energies in metals. Differences between guests in one metal were off by 0.41 eV, or 148% of their measured size. Differences between metals' self-diffusion were off by 0.50 eV, or 54% of their measured size. Most guests' measurements are of the triple product, which includes segregation, and were compared with the route's top over the guest in the perfect crystal. The median of three of our higher-energy boundaries stood for a polycrystal. Each was taken in its easiest direction, though a real polycrystal needs the harder ones too."], "members": [{"member": "Σ11 (113)[1-10] symmetric tilt boundary"}, {"member": "Σ9 (221)[1-10] symmetric tilt boundary"}, {"member": "Σ5 (310)[001] symmetric tilt boundary"}, {"member": "Σ5 (210)[001] symmetric tilt boundary"}]}, {"quantity": "activation energy in the easiest direction less the perfect crystal's, in eV", "methods_and_checks": ["Each activation energy counts from the lowest state in its own cell, so a boundary that binds the mover can have a higher one than the crystal and still carry more. H, B, C, N and O were made to travel only as interstitials. This sort missed its lab check, of activation energies in metals. Differences between guests in one metal were off by 0.41 eV, or 148% of their measured size. Differences between metals' self-diffusion were off by 0.50 eV, or 54% of their measured size. Most guests' measurements are of the triple product, which includes segregation, and were compared with the route's top over the guest in the perfect crystal. The median of three of our higher-energy boundaries stood for a polycrystal. Each was taken in its easiest direction, though a real polycrystal needs the harder ones too."], "members": [{"member": "Σ11 (113)[1-10] symmetric tilt boundary"}, {"member": "Σ9 (221)[1-10] symmetric tilt boundary"}, {"member": "Σ5 (310)[001] symmetric tilt boundary"}, {"member": "Σ5 (210)[001] symmetric tilt boundary"}]}, {"quantity": "activation energy of that mover's dilute flux in the easiest direction less the perfect crystal's, in eV (with the segregation energy counted)", "methods_and_checks": ["Each activation energy counts from the lowest state in its own cell, so a boundary that binds the mover can have a higher one than the crystal and still carry more. H, B, C, N and O were made to travel only as interstitials. This sort missed its lab check, of activation energies in metals. Differences between guests in one metal were off by 0.41 eV, or 148% of their measured size. Differences between metals' self-diffusion were off by 0.50 eV, or 54% of their measured size. Most guests' measurements are of the triple product, which includes segregation, and were compared with the route's top over the guest in the perfect crystal. The median of three of our higher-energy boundaries stood for a polycrystal. Each was taken in its easiest direction, though a real polycrystal needs the harder ones too."], "members": [{"member": "Σ11 (113)[1-10] symmetric tilt boundary"}, {"member": "Σ9 (221)[1-10] symmetric tilt boundary"}, {"member": "Σ5 (310)[001] symmetric tilt boundary"}, {"member": "Σ5 (210)[001] symmetric tilt boundary"}]}]}